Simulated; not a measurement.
{"material": "amorphous Si₄₉La₂₉Sc₂₂ oxynitride with 12% N", "family": "silicate, aluminate and oxynitride glasses", "design": {"Al": 0, "Mg": 0, "Sr": 0, "La": 29, "Y": 0, "Sc": 22, "Ta": 0, "Ti": 0, "nitrogen": 12}, "nominal_atomic_percent": {"Si": 18.52, "La": 10.96, "Sc": 8.31, "O": 54.74, "N": 7.46}, "method": "One small cell of this glass, which a learned potential quenched from the melt. r²SCAN in the DFT code relaxed the atoms without spin, in a cell whose volume the potential had set, and HSE06 was run on the result. A gap lies between a cell's highest filled and lowest empty levels at Γ, so tail and defect states count. The formation energy is from the elements' crystals and O₂ and N₂ molecules, with no correction. The quench is many orders of magnitude faster than any real melt's, and the glass has no hydrogen or pores, so a deposited film may be denser or lighter. This composition may crystallise, unmix or lose nitrogen when it is really melted.", "check_against_measurements": "None of these values has been checked against measurements.", "atoms_in_the_cell": {"La": 9, "N": 6, "O": 45, "Sc": 7, "Si": 15}, "shows_crystalline_order": false, "formation_energy_ev_per_atom": -3.146, "r2scan_gap_ev": 3.839, "hse06_gap_ev": 4.84, "relaxation": {"converged": true, "steps": 8, "energy_change_ev": -0.157, "largest_force_left_ev_per_angstrom": 0.054}, "structure_from_the_learned_potential": {"cubic_cell_side_angstrom": 10.4, "positions_angstrom": {"La": [[3.668, 3.824, 0.059], [0.021, 5.204, 0.459], [3.498, 7.414, 1.429], [2.048, 0.7, 9.481], [5.589, 1.807, 4.178], [3.222, 4.792, 5.324], [2.81, 7.463, 8.119], [5.534, 0.316, 10.347], [1.89, 0.885, 5.468]], "N": [[1.877, 1.76, 1.476], [10.236, 4.765, 7.557], [6.299, 8.22, 0.997], [7.23, 3.817, 1.4], [5.957, 8.86, 6.341], [7.295, 6.25, 2.978]], "O": [[7.676, 1.027, 0.839], [7.152, 5.898, 10.038], [3.995, 1.776, 9.33], [8.735, 8.751, 6.916], [4.521, 0.895, 6.283], [1.796, 3.137, 6.397], [4.985, 5.405, 1.633], [2.679, 6.789, 3.628], [8.557, 4.621, 4.75], [7.496, 4.013, 7.313], [5.018, 6.394, 5.593], [9.339, 2.184, 7.415], [7.094, 2.026, 5.772], [0.221, 7.399, 8.453], [2.203, 5.702, 0.511], [4.664, 6.923, 9.629], [5.903, 3.583, 9.396], [4.983, 3.746, 6.221], [0.457, 2.168, 3.869], [9.714, 2.593, 1.484], [1.128, 10.391, 7.458], [9.771, 7.787, 0.608], [9.952, 5.463, 2.589], [5.788, 4.167, 3.824], [7.892, 1.958, 3.292], [9.613, 0.395, 5.401], [4.622, 1.972, 1.709], [1.469, 6.915, 5.98], [6.905, 8.169, 8.787], [1.209, 9.033, 4.315], [1.483, 3.247, 9.174], [3.483, 8.49, 5.458], [2.65, 5.132, 7.724], [1.791, 8.62, 10.031], [7.575, 6.583, 6.69], [3.58, 10.035, 1.207], [10.128, 0.109, 2.327], [7.994, 8.926, 2.893], [9.837, 9.87, 9.571], [5.489, 8.199, 3.634], [4.095, 9.532, 8.318], [8.62, 3.783, 9.555], [6.343, 0.524, 8.097], [3.402, 0.81, 3.659], [9.394, 7.16, 4.591]], "Sc": [[6.661, 4.964, 5.706], [9.799, 6.685, 6.657], [9.561, 0.143, 7.459], [5.912, 2.518, 7.471], [8.799, 9.631, 1.079], [8.936, 2.355, 5.045], [9.61, 9.26, 4.154]], "Si": [[5.162, 10.14, 7.239], [5.044, 7.966, 5.207], [0.191, 8.387, 9.734], [7.14, 4.274, 10.137], [3.29, 1.03, 2.052], [6.225, 7.257, 9.984], [6.775, 7.862, 2.595], [6.293, 4.897, 2.452], [7.265, 8.098, 7.184], [8.972, 3.691, 7.913], [2.114, 7.791, 4.76], [8.873, 5.866, 3.694], [8.095, 2.35, 1.74], [1.4, 4.033, 7.738], [0.416, 1.646, 2.326]]}}, "structure_relaxed_by_dft": {"cubic_cell_side_angstrom": 10.4, "positions_angstrom": {"La": [[3.682, 3.855, 0.006], [0.024, 5.192, 0.469], [3.457, 7.438, 1.47], [1.945, 0.751, 9.51], [5.609, 1.781, 4.167], [3.21, 4.804, 5.369], [2.776, 7.524, 8.185], [5.49, 0.396, 10.339], [1.898, 0.874, 5.487]], "N": [[1.861, 1.753, 1.481], [10.245, 4.756, 7.512], [6.412, 8.251, 0.986], [7.245, 3.827, 1.377], [5.952, 8.837, 6.335], [7.32, 6.248, 2.988]], "O": [[7.668, 1.036, 0.855], [7.096, 5.872, 10.007], [3.908, 1.792, 9.34], [8.729, 8.734, 6.926], [4.514, 0.881, 6.26], [1.832, 3.104, 6.465], [4.998, 5.423, 1.642], [2.657, 6.751, 3.664], [8.569, 4.593, 4.728], [7.514, 3.992, 7.258], [5.043, 6.376, 5.537], [9.378, 2.176, 7.448], [7.149, 1.932, 5.78], [0.196, 7.371, 8.516], [2.215, 5.756, 0.489], [4.651, 6.994, 9.683], [5.951, 3.479, 9.371], [5.021, 3.706, 6.166], [0.447, 2.164, 3.874], [9.719, 2.602, 1.479], [1.093, 10.33, 7.451], [9.752, 7.789, 0.644], [9.987, 5.438, 2.607], [5.839, 4.138, 3.79], [7.893, 1.979, 3.286], [9.64, 0.384, 5.399], [4.614, 1.986, 1.694], [1.479, 6.959, 6.021], [6.902, 8.141, 8.764], [1.226, 9.04, 4.298], [1.449, 3.311, 9.225], [3.493, 8.493, 5.429], [2.645, 5.148, 7.745], [1.746, 8.658, 10.059], [7.599, 6.559, 6.671], [3.584, 10.046, 1.237], [10.082, 0.113, 2.329], [7.984, 8.939, 2.955], [9.775, 9.855, 9.582], [5.483, 8.204, 3.603], [4.069, 9.552, 8.293], [8.635, 3.804, 9.521], [6.315, 0.531, 8.088], [3.381, 0.895, 3.67], [9.435, 7.14, 4.6]], "Sc": [[6.668, 4.965, 5.647], [9.825, 6.697, 6.697], [9.537, 0.136, 7.452], [5.996, 2.501, 7.414], [8.725, 9.614, 1.091], [8.942, 2.334, 5.012], [9.624, 9.252, 4.15]], "Si": [[5.15, 10.138, 7.223], [5.042, 7.956, 5.18], [0.151, 8.395, 9.772], [7.151, 4.253, 10.108], [3.288, 1.051, 2.056], [6.232, 7.271, 9.991], [6.801, 7.857, 2.598], [6.313, 4.903, 2.435], [7.265, 8.064, 7.168], [8.983, 3.69, 7.883], [2.112, 7.789, 4.767], [8.904, 5.851, 3.703], [8.105, 2.363, 1.733], [1.404, 4.038, 7.762], [0.407, 1.651, 2.329]]}}, "run_times": ["a learned potential's quench at 7 K/ps in LAMMPS, 4 melts to a run, 4 runs (397 to 402 atoms): 2,576 to 5,337 s each on 4 vCPUs (AMD EPYC, Intel Xeon).", "a learned potential's quench of 6 small cells in LAMMPS (82 atoms): 273 s on 4 vCPUs (AMD EPYC).", "r²SCAN relaxation, 6 runs (77 to 82 atoms): 35 to 75 s each on 16 vCPUs (AMD EPYC).", "r²SCAN single point, 6 runs (77 to 82 atoms): 11 to 13 s each on 16 vCPUs (AMD EPYC, Intel Xeon).", "HSE06 single point, 6 runs (77 to 82 atoms): 21 to 33 s each on 16 vCPUs (AMD EPYC, Intel Xeon)."]}